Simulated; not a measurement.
{"material": "I4/mcm Ta₂Si(101) on P-3m1 Sm₂O₂Se(01-11)", "family": "metals on semiconductors and insulators", "design": {"substrate": "Sm2O2Se", "film": "Ta2Si", "fit": 1}, "method": "One abrupt interface between two stoichiometric slabs in vacuum, at 0 K, with the film strained to the substrate. Indices are on the axes of each space group's standard setting. Each crystal was relaxed beforehand in r²SCAN+rVV10 in VASP. The learned potential PET-MAD ranked its faces and endings, and with D3 chose the arrangement, and but for magnetic metals and some other magnets set the film's thinning and inner displacements and each slab's far face, which DFT holds as they are. r²SCAN+rVV10 in our DFT code (PAW, 480 eV, dipole correction) relaxed up to 6 Å on each side of the interface, and the same atoms of each slab alone, for up to three pairs of endings. The values are those of the pair with the highest work of separation less the cost of its two cuts, which is the potential's less what the bare slabs gain in DFT. Band edges are those of the unstrained bulk crystals in HSE06, plus any spin–orbit shift from r²SCAN in VASP, lined up by the atoms' potentials in each slab's middle, and followed to the interface along any field there.", "check_against_measurements": {"summary": "The barriers were compared with published measurements on 249 pairs, whatever face was measured and with a pair's two barriers related by its measured gap, and were 0.45 eV off for electrons and 0.53 for holes (root mean square), with the largest misses on wide gaps. Their differences between two substrates under one metal beat predicting none, though for electrons only narrowly without the gaps of over 5 eV, but those between two metals on one substrate didn't: they were 0.44 eV off against 0.38, though 70% of those measured at 0.2 eV or more had the right sign. The works were compared with those of 62 pairs, mostly from liquid drops on ceramics or glass and then raised by 28% (the median by which the solid metals' calculated surface energies exceed their liquids' measured surface tensions), and were 0.76 J/m² too high on average, most of all on nitrides, SiC and diamond, and their differences were worse than predicting none (1.04 against 0.54 J/m²). The dipole is unchecked. Where two metals' barriers were calculated to differ by 0.65 eV or more, the measured difference was typically a third of that, so a ranking of metals is the calculation's, and may not hold in real contacts. The 25 electron barriers that were calculated at 0.6 eV or less, with 1.5 eV or more for holes, were 0.5 eV too low on average. About a fifth of the library was added after this comparison: most of its magnets, ordered alloys and semimetals, every crystal of over 24 atoms, and those with Pr, Nd or a noble gas. Eleven electron barriers with those metals, seven of them Cr's, were then 0.77 eV off, or 0.43 without Cr on BN, which was 2.2 eV too low. Three more were stopped unfinished.", "properties": {"electron barrier": {"bar": "missed, with an error in a change of substrate of 0.63 eV, against a bar of 0.40 and 1.31 for predicting no change", "least_change_taken_as_resolved": "0.65 eV"}, "hole barrier": {"bar": "missed, with an error in a change of substrate of 0.80 eV, against a bar of 0.40 and 1.71 for predicting no change", "least_change_taken_as_resolved": "0.8 eV"}}, "failed": {"a barrier's change between two metals on one substrate": "an error of 0.44 eV, against a bar of 0.40 and 0.38 for predicting no change", "work of separation": "an error in a change of 1.04 J/m², against a bar of 0.45 and 0.54 for predicting no change"}}, "known_limit": "Against measurements of liquid metals on crystals with a gap, this method's works of separation did worse than predicting no change. They are those of ideal, clean faces, and can be many times the measured ones, above all on diamond, SiC and nitrides. Where our DFT code holds a lanthanide's 4f shell in the core, it uses pslibrary's PAW files with an added f projector. That projector was set by agreement with VASP, so a repeat in VASP isn't wholly independent.", "warnings": ["The 4f electrons of Sm are held in the core, as for a trivalent atom, by pslibrary's PAW files with an added f projector that was set by agreement with VASP.", "Nothing tests how far the two crystals would react in time, or whether this interface could be grown. Other faces, endings or oxygen contents can give very different values."], "caution": "Some of these results are doubtful; see the notes after them.", "substrate": {"formula": "Sm2O2Se", "space_group": "P-3m1", "lattice_lengths_A": [3.927, 3.927, 6.93], "face": "(01-11)", "cells_in_the_ending": 1, "outer_planes_before_relaxing": "O, Sm₂Se at 0.9 Å, O at 1.8 Å", "on_the_relaxed_bare_face": "each element's outermost atom lies at a depth of 0.0 Å for O, 0.5 Å for Se and 0.6 Å for Sm", "hse06_gap_eV": 2.97, "r2scan_rvv10_gap_without_spin_orbit_coupling_eV": 2.46, "spin_orbit_coupling_included": true, "bare_ionisation_energy_eV": 5.16, "bare_electron_affinity_eV": 2.19}, "film": {"formula": "Ta2Si", "space_group": "I4/mcm", "lattice_lengths_A": [6.152, 6.152, 5.042], "face": "(101)", "cells_in_the_ending": 1, "outer_planes_before_relaxing": "Ta, Si at 0.3 Å, Ta at 0.7 Å, Ta at 1.9 Å", "on_the_relaxed_bare_face": "each element's outermost atom lies at a depth of 0.0 Å for Si and 0.1 Å for Ta", "note": "The lattice lengths are the unstrained crystal's, and the bare levels the strained film's.", "bare_work_function_eV": 4.04}, "fit": "5 cells of Ta₂Si(101) on 4 of Sm₂O₂Se(01-11), with [10-1] along [1-213], in 121.3 Å² and 210 atoms; the film is strained by +0.2% and −1.1% in the plane and +0.5% along its normal", "values": {"electron_barrier_eV": 1.16, "hole_barrier_eV": 1.81, "work_of_separation_J_per_m2": 1.56, "shortest_distance_across_A": 2.0, "interface_dipole_eV": 0.69}, "standard_errors": {}, "definitions": {"electron_barrier_eV": "The substrate's conduction edge less the Fermi level.", "hole_barrier_eV": "The Fermi level less the substrate's valence edge.", "work_of_separation_J_per_m2": "The energy to part the interface into two relaxed slabs, with the film still strained.", "shortest_distance_across_A": "The shortest distance between an atom of the substrate and one of the film.", "interface_dipole_eV": "How far joining raises the film's levels against the substrate's, from where a common vacuum level puts them."}, "search": ["the learned potential PET-MAD, with D3's dispersion, relaxed 32 placings, and has a work of separation of 1.74 J/m² for this one", "Sm₂O₂Se ends, before relaxing and in one cell of its face, in O, Sm₂Se at 0.9 Å, O at 1.8 Å", "Ta₂Si ends, before relaxing and in one cell of its face, in Ta, Si at 0.3 Å, Ta at 0.7 Å, Ta at 1.9 Å", "the potential has no spin, and was given Y in place of Sm"], "other_endings": [], "bonding": "shortest distance across 2.00 Å (Ta–O, the film's atom first); contacts within 1.17 times their covalent radii and 0.7 Å of both atoms' shortest: Ta–O 2.5 per nm² at 2.00–2.02 Å, Ta–Se 3.3 per nm² at 2.64–2.79 Å, Si–Sm 4.9 per nm² at 2.98–3.53 Å, Ta–Sm 4.1 per nm² at 3.33–4.03 Å", "structure": {"cell_A": [[-1.963, 7.72, 0.0], [-15.707, 0.0, 0.0], [0.0, 0.0, 43.2]], "symbols": "O Sm Se Sm O O Sm Se Sm O O Sm Se Sm O O Sm Se Sm O O Sm Se Sm O O Sm Se Sm O O Sm Se Sm O O Sm Se Sm O O Sm Se Sm O O Sm Se Sm O O Sm Se Sm O O Sm Se Sm O O Sm Se Sm O O Sm Se Sm O O Sm Se Sm O O Sm Se Sm O O Sm Se Sm O O Sm Se Sm O O Sm Se Sm O O Sm Se Sm O O Sm Se Sm O O Sm Se Sm O O Sm Se Sm O O Sm Se Sm O Ta Si Ta Ta Si Ta Ta Si Ta Ta Si Ta Ta Si Ta Ta Si Ta Ta Si Ta Ta Si Ta Ta Si Ta Ta Si Ta Ta Si Ta Ta Si Ta Ta Si Ta Ta Si Ta Ta Si Ta Ta Si Ta Ta Si Ta Ta Si Ta Ta Si Ta Ta Si Ta Ta Si Ta Ta Si Ta Ta Si Ta Ta Si Ta Ta Si Ta Ta Si Ta Ta Si Ta Ta Si Ta Ta Si Ta Ta Si Ta", "substrate_atoms": 120, "positions_from_the_learned_potential_A": [[-7.85, 3.09, 7.54], [-9.82, 2.13, 8.06], [-9.82, 7.4, 7.96], [-7.85, 5.11, 8.42], [-9.82, 4.17, 9.12], [-9.82, 1.57, 10.23], [-7.85, 0.56, 10.9], [-7.85, 5.97, 11.12], [-9.82, 3.62, 11.26], [-7.85, 2.64, 11.94], [-7.85, 0.1, 13.13], [-7.85, 6.79, 13.89], [-9.82, 4.49, 14.02], [-7.85, 2.2, 14.16], [-9.82, 1.17, 14.91], [-7.85, 6.33, 16.18], [-9.82, 5.29, 16.94], [-7.85, 3.0, 17.07], [-9.82, 0.7, 17.21], [-9.82, 7.39, 17.97], [-9.8, 4.84, 19.15], [-7.83, 3.86, 19.89], [-9.85, 1.55, 20.08], [-9.74, 6.84, 20.14], [-7.75, 5.94, 20.82], [-7.71, 3.31, 22.07], [-9.93, 2.71, 22.64], [-12.0, 0.52, 23.45], [-7.82, 5.32, 23.08], [-9.77, 4.89, 22.3], [-3.93, 3.09, 7.54], [-5.89, 2.13, 8.06], [-5.89, 7.4, 7.96], [-3.93, 5.11, 8.42], [-5.89, 4.17, 9.12], [-5.89, 1.57, 10.23], [-3.93, 0.56, 10.9], [-3.93, 5.97, 11.12], [-5.89, 3.62, 11.26], [-3.93, 2.64, 11.94], [-3.93, 0.1, 13.13], [-3.93, 6.79, 13.89], [-5.89, 4.49, 14.02], [-3.93, 2.2, 14.16], [-5.89, 1.17, 14.91], [-3.93, 6.33, 16.18], [-5.89, 5.29, 16.94], [-3.93, 3.0, 17.07], [-5.89, 0.7, 17.21], [-5.89, 7.39, 17.97], [-5.85, 4.81, 19.15], [-3.92, 3.83, 19.84], [-5.9, 1.47, 20.04], [-5.87, 6.89, 20.11], [-3.89, 5.92, 20.82], [-3.94, 3.3, 22.02], [-5.88, 2.32, 22.79], [-8.07, 0.31, 23.44], [-4.0, 5.36, 23.0], [-5.82, 4.32, 23.79], [-15.71, 3.09, 7.54], [-1.97, 2.13, 8.06], [-1.96, 7.4, 7.96], [-15.71, 5.11, 8.42], [-1.96, 4.17, 9.12], [-1.96, 1.57, 10.23], [-15.71, 0.56, 10.9], [-15.71, 5.97, 11.12], [-1.96, 3.62, 11.26], [-15.71, 2.64, 11.94], [-15.71, 0.1, 13.13], [-15.71, 6.79, 13.89], [-1.96, 4.49, 14.02], [-15.71, 2.2, 14.16], [-1.96, 1.17, 14.91], [-15.71, 6.33, 16.18], [-1.96, 5.29, 16.94], [-15.71, 3.0, 17.07], [-1.96, 0.7, 17.21], [-1.96, 7.39, 17.97], [-1.93, 4.84, 19.18], [-15.71, 3.89, 19.88], [-1.93, 1.5, 20.04], [-1.96, 6.91, 20.14], [-15.71, 6.0, 20.95], [-15.71, 3.43, 22.11], [-1.94, 2.37, 22.71], [-5.93, 7.67, 22.96], [-15.74, 5.45, 23.18], [-2.04, 4.45, 23.56], [-11.78, 3.09, 7.54], [-13.75, 2.13, 8.06], [-13.74, 7.4, 7.96], [-11.78, 5.11, 8.42], [-13.74, 4.17, 9.12], [-13.74, 1.57, 10.23], [-11.78, 0.56, 10.9], [-11.78, 5.97, 11.12], [-13.74, 3.62, 11.26], [-11.78, 2.64, 11.94], [-11.78, 0.1, 13.13], [-11.78, 6.79, 13.89], [-13.74, 4.49, 14.02], [-11.78, 2.2, 14.16], [-13.74, 1.17, 14.91], [-11.78, 6.33, 16.18], [-13.74, 5.29, 16.94], [-11.78, 3.0, 17.07], [-13.74, 0.7, 17.21], [-13.74, 7.39, 17.97], [-13.81, 4.86, 19.17], [-11.8, 3.92, 19.81], [-13.79, 1.52, 20.1], [-13.81, 6.98, 20.09], [-11.86, 6.11, 20.68], [-11.94, 3.51, 21.96], [-13.75, 2.66, 22.84], [-0.12, 0.11, 23.4], [-11.65, 5.68, 22.81], [-13.58, 4.78, 23.66], [-7.55, 3.6, 35.58], [-6.0, 1.43, 35.66], [-8.24, 6.54, 35.03], [-5.98, 5.49, 33.86], [-6.29, 2.86, 33.49], [-4.77, 0.8, 33.18], [-8.23, 6.53, 31.93], [-6.71, 4.41, 31.57], [-5.08, 6.46, 31.22], [-4.79, 0.82, 29.95], [-7.12, 5.94, 29.58], [-5.59, 3.85, 29.26], [-5.1, 6.5, 28.05], [-7.51, 7.49, 27.66], [-7.84, 4.88, 27.18], [-5.58, 4.0, 25.82], [-5.88, 1.41, 25.68], [-6.14, 7.2, 25.5], [-3.62, 0.51, 35.58], [-4.04, 6.06, 35.66], [-4.31, 3.45, 35.03], [-2.06, 2.4, 33.86], [-4.33, 7.5, 33.49], [-2.81, 5.43, 33.18], [-4.3, 3.44, 31.93], [-2.78, 1.32, 31.57], [-1.16, 3.37, 31.22], [-2.83, 5.44, 29.99], [-3.18, 2.86, 29.61], [-1.64, 0.76, 29.27], [-1.13, 3.36, 28.06], [-3.61, 4.38, 27.67], [-3.88, 1.8, 27.28], [-1.57, 0.88, 26.01], [-3.89, 6.01, 25.8], [-2.16, 4.0, 25.53], [-13.44, 2.06, 35.58], [-13.86, 7.61, 35.66], [-14.13, 5.0, 35.03], [-11.87, 3.94, 33.86], [-12.18, 1.32, 33.49], [-12.63, 6.97, 33.18], [-14.12, 4.99, 31.93], [-12.6, 2.87, 31.57], [-10.97, 4.91, 31.22], [-12.62, 6.99, 29.99], [-12.95, 4.39, 29.65], [-11.44, 2.27, 29.27], [-10.96, 4.91, 27.95], [-13.36, 5.89, 27.77], [-13.66, 3.25, 27.42], [-11.42, 2.19, 26.0], [-13.68, 7.24, 25.76], [-12.59, 4.85, 25.51], [-1.66, 5.14, 35.58], [-15.82, 2.98, 35.66], [-0.38, 0.37, 35.03], [-15.8, 7.03, 33.86], [-16.11, 4.41, 33.49], [-14.59, 2.34, 33.18], [-0.38, 0.36, 31.93], [-16.53, 5.95, 31.57], [-12.94, 0.28, 31.22], [-14.61, 2.35, 29.98], [-16.91, 7.48, 29.64], [-15.36, 5.36, 29.31], [-12.93, 0.27, 28.04], [-15.34, 1.28, 27.67], [-1.97, 6.43, 27.41], [-15.46, 5.4, 26.39], [-15.55, 2.86, 25.63], [-14.16, 0.52, 25.49], [-11.47, 6.69, 35.58], [-9.93, 4.52, 35.66], [-10.2, 1.91, 35.03], [-7.95, 0.85, 33.86], [-10.22, 5.95, 33.49], [-8.7, 3.89, 33.18], [-10.19, 1.9, 31.93], [-10.64, 7.5, 31.57], [-7.05, 1.82, 31.22], [-8.71, 3.91, 29.93], [-9.05, 1.32, 29.6], [-9.51, 6.93, 29.25], [-7.07, 1.87, 27.99], [-9.48, 2.84, 27.65], [-9.75, 0.19, 27.33], [-9.44, 7.0, 25.94], [-9.93, 4.37, 25.44], [-8.35, 2.11, 25.5]], "relaxed_positions_A": [[-7.85, 3.09, 7.54], [-9.82, 2.13, 8.06], [-9.82, 7.4, 7.96], [-7.85, 5.11, 8.42], [-9.82, 4.17, 9.12], [-9.82, 1.57, 10.23], [-7.85, 0.56, 10.9], [-7.85, 5.97, 11.12], [-9.82, 3.62, 11.26], [-7.85, 2.64, 11.94], [-7.85, 0.1, 13.13], [-7.85, 6.79, 13.89], [-9.82, 4.49, 14.02], [-7.85, 2.2, 14.16], [-9.82, 1.17, 14.91], [-7.85, 6.33, 16.18], [-9.82, 5.29, 16.94], [-7.85, 3.0, 17.07], [-9.82, 0.7, 17.21], [-9.82, 7.39, 17.97], [-9.75, 4.83, 19.19], [-7.82, 3.82, 20.02], [-9.76, 1.52, 20.1], [-9.74, 6.84, 20.26], [-7.71, 5.93, 21.0], [-7.66, 3.25, 22.28], [-9.9, 2.54, 22.79], [-11.74, 0.1, 23.03], [-7.87, 5.33, 23.31], [-9.77, 4.8, 22.31], [-3.93, 3.09, 7.54], [-5.89, 2.13, 8.06], [-5.89, 7.4, 7.96], [-3.93, 5.11, 8.42], [-5.89, 4.17, 9.12], [-5.89, 1.57, 10.23], [-3.93, 0.56, 10.9], [-3.93, 5.97, 11.12], [-5.89, 3.62, 11.26], [-3.93, 2.64, 11.94], [-3.93, 0.1, 13.13], [-3.93, 6.79, 13.89], [-5.89, 4.49, 14.02], [-3.93, 2.2, 14.16], [-5.89, 1.17, 14.91], [-3.93, 6.33, 16.18], [-5.89, 5.29, 16.94], [-3.93, 3.0, 17.07], [-5.89, 0.7, 17.21], [-5.89, 7.39, 17.97], [-5.84, 4.81, 19.22], [-3.91, 3.77, 19.96], [-5.88, 1.46, 20.15], [-5.84, 6.91, 20.22], [-3.88, 5.89, 20.99], [-3.92, 3.26, 22.24], [-5.85, 2.22, 23.06], [-8.03, 0.24, 23.76], [-3.97, 5.36, 23.22], [-5.82, 4.27, 24.12], [-15.71, 3.09, 7.54], [-1.97, 2.13, 8.06], [-1.96, 7.4, 7.96], [-15.71, 5.11, 8.42], [-1.96, 4.17, 9.12], [-1.96, 1.57, 10.23], [-15.71, 0.56, 10.9], [-15.71, 5.97, 11.12], [-1.96, 3.62, 11.26], [-15.71, 2.64, 11.94], [-15.71, 0.1, 13.13], [-15.71, 6.79, 13.89], [-1.96, 4.49, 14.02], [-15.71, 2.2, 14.16], [-1.96, 1.17, 14.91], [-15.71, 6.33, 16.18], [-1.96, 5.29, 16.94], [-15.71, 3.0, 17.07], [-1.96, 0.7, 17.21], [-1.96, 7.39, 17.97], [-1.95, 4.82, 19.22], [-15.69, 3.8, 20.01], [-1.92, 1.48, 20.16], [-1.93, 6.9, 20.25], [-15.73, 5.88, 21.05], [-15.66, 3.34, 22.33], [-1.9, 2.27, 23.01], [-5.92, 7.61, 23.21], [-15.63, 5.44, 23.37], [-2.03, 4.39, 23.87], [-11.78, 3.09, 7.54], [-13.75, 2.13, 8.06], [-13.74, 7.4, 7.96], [-11.78, 5.11, 8.42], [-13.74, 4.17, 9.12], [-13.74, 1.57, 10.23], [-11.78, 0.56, 10.9], [-11.78, 5.97, 11.12], [-13.74, 3.62, 11.26], [-11.78, 2.64, 11.94], [-11.78, 0.1, 13.13], [-11.78, 6.79, 13.89], [-13.74, 4.49, 14.02], [-11.78, 2.2, 14.16], [-13.74, 1.17, 14.91], [-11.78, 6.33, 16.18], [-13.74, 5.29, 16.94], [-11.78, 3.0, 17.07], [-13.74, 0.7, 17.21], [-13.74, 7.39, 17.97], [-13.79, 4.83, 19.21], [-11.78, 3.84, 19.92], [-13.78, 1.51, 20.14], [-13.8, 6.96, 20.21], [-11.82, 6.02, 20.76], [-11.95, 3.39, 22.14], [-13.68, 2.4, 23.1], [0.08, 0.01, 23.45], [-11.69, 5.63, 22.99], [-13.52, 4.59, 23.99], [-7.62, 3.6, 35.97], [-6.07, 1.43, 36.05], [-8.3, 6.54, 35.42], [-6.05, 5.48, 34.25], [-6.36, 2.86, 33.88], [-4.84, 0.8, 33.57], [-8.3, 6.53, 32.31], [-6.78, 4.41, 31.96], [-5.15, 6.45, 31.6], [-4.85, 0.79, 30.31], [-7.2, 5.94, 29.94], [-5.66, 3.87, 29.65], [-5.21, 6.51, 28.38], [-7.6, 7.5, 27.98], [-7.93, 4.91, 27.53], [-5.64, 4.03, 26.12], [-5.99, 1.41, 26.03], [-6.18, 7.25, 25.81], [-3.69, 0.51, 35.97], [-4.11, 6.06, 36.05], [-4.38, 3.45, 35.42], [-2.13, 2.4, 34.25], [-4.4, 7.49, 33.88], [-2.88, 5.43, 33.57], [-4.37, 3.44, 32.31], [-2.85, 1.32, 31.96], [-1.22, 3.37, 31.6], [-2.89, 5.41, 30.34], [-3.26, 2.86, 29.99], [-1.72, 0.76, 29.68], [-1.24, 3.37, 28.41], [-3.7, 4.41, 27.99], [-4.01, 1.86, 27.67], [-1.74, 0.95, 26.53], [-3.93, 6.08, 26.11], [-2.21, 4.06, 25.83], [-13.51, 2.05, 35.97], [-13.93, 7.61, 36.05], [-14.19, 5.0, 35.42], [-11.94, 3.94, 34.25], [-12.25, 1.32, 33.88], [-12.7, 6.97, 33.57], [-14.19, 4.99, 32.31], [-12.67, 2.87, 31.96], [-11.04, 4.91, 31.6], [-12.67, 6.98, 30.33], [-13.02, 4.41, 30.01], [-11.5, 2.31, 29.67], [-11.06, 4.92, 28.27], [-13.44, 5.95, 28.07], [-13.77, 3.31, 27.81], [-11.54, 2.25, 26.46], [-13.9, 7.39, 25.98], [-12.71, 4.86, 25.82], [-1.73, 5.14, 35.97], [-15.89, 2.97, 36.05], [-0.45, 0.36, 35.42], [-15.87, 7.03, 34.25], [-16.18, 4.41, 33.88], [-14.66, 2.34, 33.57], [-0.45, 0.35, 32.31], [-16.59, 5.95, 31.96], [-13.0, 0.28, 31.6], [-14.65, 2.33, 30.34], [-16.99, 7.48, 30.03], [-15.42, 5.39, 29.7], [-13.03, 0.29, 28.42], [-15.43, 1.31, 28.06], [-2.04, 6.45, 27.8], [-15.54, 5.43, 26.7], [-15.64, 2.86, 26.01], [-14.45, 0.41, 25.87], [-11.54, 6.69, 35.97], [-10.0, 4.52, 36.05], [-10.27, 1.91, 35.42], [-8.02, 0.85, 34.25], [-10.29, 5.95, 33.88], [-8.77, 3.88, 33.57], [-10.26, 1.9, 32.31], [-10.7, 7.5, 31.96], [-7.11, 1.82, 31.6], [-8.76, 3.89, 30.29], [-9.12, 1.32, 29.97], [-9.59, 6.94, 29.63], [-7.18, 1.88, 28.33], [-9.55, 2.89, 28.0], [-9.87, 0.27, 27.66], [-9.56, 6.97, 26.28], [-10.03, 4.35, 25.77], [-8.48, 2.03, 25.85]], "largest_force_eV_per_A": 0.079}, "notes_on_the_results": {"warnings": ["The joined cell has rearranged, moving an atom of O in Sm₂O₂Se by 1.8 Å, and another search could end elsewhere."]}, "run_times": ["structure search with the learned potential PET-MAD and D3 (210 atoms): 395 s on 16 vCPUs (AMD EPYC).", "r²SCAN+rVV10 potentials and edges of a bulk crystal in our DFT code (5 atoms): 9 s on 16 vCPUs (Intel Xeon).", "HSE06 band edges of a bulk crystal in our DFT code (5 atoms): 87 s on 16 vCPUs (Intel Xeon).", "r²SCAN+rVV10 relaxation of a slab in our DFT code, 3 runs (90 to 210 atoms): 180 to 1,219 s each on 16 vCPUs (Intel Xeon).", "r²SCAN+rVV10 single point of a slab in our DFT code, 3 runs (90 to 210 atoms): 67 to 776 s each on 16 vCPUs (Intel Xeon)."]}